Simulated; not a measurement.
{"series": "Pairs of a vacancy of O with a defect on a site of O in θ-Al2O3, at the charge -1", "what_changes": "the partner", "about": "These values are gathered from the members' own records, and the series may have further members that aren't given here. A pair of members is compared in the methods that have both. The methods disagree on it if two put it in opposite orders, each by more than any stated margin, and it's otherwise too close to tell if one is within that margin. Signs are counted likewise. A percentage is null where the mean size is within the margin. Agreement between methods doesn't show that they're right.", "quantities": [{"quantity": "the relaxation volume with the Fermi level tied to the valence band's edge, in Å³", "methods_and_checks": ["Plane-wave PAW DFT, from supercells' stresses, with each method on its own lattice. Against measurements, and as a share of their mean size, HSE06 missed the volumes of 12 dopants in Si, Ge, GaAs and diamond by 20% on average, the pressure shifts of 16 levels in Si, Ge, GaAs and InP by 19%, and the traceless dipoles of 6 defects in Si and diamond by 26%, with every clear sign right. Most of those levels' shifts are largely the band's own. No other host was checked, and so no oxide or nitride."], "members": [{"member": "F on a site of O", "HSE06": 3.0, "DD-r²SCAN": 2.8, "r²SCAN": 3.0}, {"member": "N on a site of O", "HSE06": 1.6, "DD-r²SCAN": 1.6, "r²SCAN": 1.6}, {"member": "a vacancy of O", "HSE06": -1.4, "DD-r²SCAN": -1.3, "r²SCAN": -1.3}], "agreement": {"margin": 0.7, "all methods": {"on_each_member's_sign": {"agree": 3, "disagree": 0}, "on_each_pair's_order": {"agree": 3, "disagree": 0}}, "DD-r²SCAN against HSE06": {"on_each_member's_sign": {"agree": 3, "disagree": 0}, "on_each_pair's_order": {"agree": 3, "disagree": 0}, "mean_difference": -0.0333, "mean_absolute_difference_as_percent_of_the_mean_size": 5.0, "mean_absolute_difference_in_changes_between_members_as_percent_of_their_mean_size": 6.8}, "r²SCAN against HSE06": {"on_each_member's_sign": {"agree": 3, "disagree": 0}, "on_each_pair's_order": {"agree": 3, "disagree": 0}, "mean_difference": 0.0333, "mean_absolute_difference_as_percent_of_the_mean_size": 1.7, "mean_absolute_difference_in_changes_between_members_as_percent_of_their_mean_size": 2.3}}}]}